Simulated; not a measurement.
{"series": "incorporation of an adatom, as the strain changes (dopant: As; crystal: Si; face: (001)-2×1; cover: none)", "what_changes": "the strain", "about": "These values are gathered from the members' own records, and the series may have further members that aren't given here. A pair of members is compared in the methods that have both. The methods disagree on it if two put it in opposite orders, each by more than any stated margin, and it's otherwise too close to tell if one is within that margin. Signs are counted likewise. A percentage is null where the mean size is within the margin. Agreement between methods doesn't show that they're right.", "quantities": [{"quantity": "the incorporation energy, in eV", "methods_and_checks": ["Plane-wave PAW DFT on slabs in the DFT code, with no zero-point terms. A learned potential proposed the structures, r²SCAN+rVV10 converged them, and any other method is a single point on those. This sort of energy hasn't been checked against measurements. RPBE has no dispersion term, so can put a state that dispersion binds, as it does a large adsorbed molecule, far too high. The methods' agreement is therefore also counted without it."], "members": [{"member": "strained by −3.0% in its plane", "r²SCAN+rVV10": -0.47, "HSE06-D3(BJ)": -0.45, "rev-vdW-DF2": -0.42, "RPBE": -0.39}, {"member": "strained by −1.5% in its plane", "r²SCAN+rVV10": -0.44, "HSE06-D3(BJ)": -0.41, "rev-vdW-DF2": -0.39, "RPBE": -0.36}, {"member": "none", "r²SCAN+rVV10": -0.4, "HSE06-D3(BJ)": -0.37, "rev-vdW-DF2": -0.35, "RPBE": -0.32}, {"member": "strained by +1.5% in its plane", "r²SCAN+rVV10": -0.36, "HSE06-D3(BJ)": -0.33, "rev-vdW-DF2": -0.31, "RPBE": -0.29}, {"member": "strained by +3.0% in its plane", "note": "Its own record lists a doubt. In one of its states a bare dimer is flat, and the methods disagree on what that costs.", "r²SCAN+rVV10": -0.33, "HSE06-D3(BJ)": -0.3, "rev-vdW-DF2": -0.26, "RPBE": -0.24}], "agreement": {"margin": 0.03, "all methods but RPBE": {"on_each_member's_sign": {"agree": 5, "disagree": 0}, "on_each_pair's_order": {"agree": 8, "disagree": 0, "too_close_to_tell": 2}}, "all methods": {"on_each_member's_sign": {"agree": 5, "disagree": 0}, "on_each_pair's_order": {"agree": 7, "disagree": 0, "too_close_to_tell": 3}}, "HSE06-D3(BJ) against r²SCAN+rVV10": {"on_each_member's_sign": {"agree": 5, "disagree": 0}, "on_each_pair's_order": {"agree": 8, "disagree": 0, "too_close_to_tell": 2}, "mean_difference": 0.028, "mean_absolute_difference_as_percent_of_the_mean_size": 7.0, "mean_absolute_difference_in_changes_between_members_as_percent_of_their_mean_size": 5.6}, "rev-vdW-DF2 against r²SCAN+rVV10": {"on_each_member's_sign": {"agree": 5, "disagree": 0}, "on_each_pair's_order": {"agree": 8, "disagree": 0, "too_close_to_tell": 2}, "mean_difference": 0.054, "mean_absolute_difference_as_percent_of_the_mean_size": 13.5, "mean_absolute_difference_in_changes_between_members_as_percent_of_their_mean_size": 11.1}, "RPBE against r²SCAN+rVV10": {"on_each_member's_sign": {"agree": 5, "disagree": 0}, "on_each_pair's_order": {"agree": 7, "disagree": 0, "too_close_to_tell": 3}, "mean_difference": 0.08, "mean_absolute_difference_as_percent_of_the_mean_size": 20.0, "mean_absolute_difference_in_changes_between_members_as_percent_of_their_mean_size": 11.1}}}]}